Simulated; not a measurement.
{"series": "Pairs of an interstitial F with a defect on a site of In in bixbyite In2O3, at the charge -1", "what_changes": "the partner", "about": "These values are gathered from the members' own records, and the series may have further members that aren't given here. A pair of members is compared in the methods that have both. The methods disagree on it if two put it in opposite orders, each by more than any stated margin, and it's otherwise too close to tell if one is within that margin. Signs are counted likewise. A percentage is null where the mean size is within the margin. Agreement between methods doesn't show that they're right.", "quantities": [{"quantity": "the relaxation volume with the Fermi level tied to the valence band's edge, in Å³", "methods_and_checks": ["Plane-wave PAW DFT, from supercells' stresses, with each method on its own lattice. Against measurements, and as a share of their mean size, HSE06 missed the volumes of 12 dopants in Si, Ge, GaAs and diamond by 20% on average, the pressure shifts of 16 levels in Si, Ge, GaAs and InP by 19%, and the traceless dipoles of 6 defects in Si and diamond by 26%, with every clear sign right. Most of those levels' shifts are largely the band's own. No other host was checked, and so no oxide or nitride."], "members": [{"member": "Ga on a site of In", "HSE06": -1.4, "DD-r²SCAN": -1.9, "r²SCAN": -2.1}, {"member": "Zn on a site of In", "HSE06": 4.4, "DD-r²SCAN": 3.8, "r²SCAN": 2.8}], "agreement": {"margin": 0.7, "all methods": {"on_each_member's_sign": {"agree": 2, "disagree": 0}, "on_each_pair's_order": {"agree": 1, "disagree": 0}}, "DD-r²SCAN against HSE06": {"on_each_member's_sign": {"agree": 2, "disagree": 0}, "on_each_pair's_order": {"agree": 1, "disagree": 0}, "mean_difference": -0.55, "mean_absolute_difference_as_percent_of_the_mean_size": 19.0, "mean_absolute_difference_in_changes_between_members_as_percent_of_their_mean_size": 1.7}, "r²SCAN against HSE06": {"on_each_member's_sign": {"agree": 2, "disagree": 0}, "on_each_pair's_order": {"agree": 1, "disagree": 0}, "mean_difference": -1.15, "mean_absolute_difference_as_percent_of_the_mean_size": 39.7, "mean_absolute_difference_in_changes_between_members_as_percent_of_their_mean_size": 15.5}}}]}